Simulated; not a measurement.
{"film": "amorphous In–Ga–Zn oxide (In:Ga:Zn = 4:1:1)", "defect": "an added N₂ molecule", "series": "N₂ molecules in amorphous In–Ga–Zn oxide (In:Ga:Zn = 4:1:1), from site to site", "method": "Plane-wave PAW DFT in our DFT code, at the one k-point (¼, ¼, ¼) and at the film's own fixed lattice. r²SCAN found the structures, with the middle of a smooth cutoff at 330 eV in the searches and then at 540 eV. HSE06, DD-PBE0 and HISS are single points at those structures, at 510 eV. DD-PBE0 has 1/ε∞ = 0.257 of exact exchange, by the film's calculated ε∞, and HISS is a double range-separated hybrid. An even number of electrons was relaxed without spin, and then tested for a lower magnetic state in r²SCAN, but not in the hybrids. \"HSE06, relaxed\" is no single point, but has each structure converged again in HSE06. At each charge DFT relaxed starting structures about the site. Where a first round of those gave a form of the wanted sort, with an even number of electrons, a learned potential proposed more. The lowest form of that sort was taken, which needn't be the lowest in the cell. Where hops were searched, it then settled, step by step, into any lower minimum that it reaches with its charge kept, either over less than 0.2 eV or, if that minimum is no hop away, by a way no higher than its lowest hop. The film wasn't annealed about it. Only whole, neutral N₂ was searched. The first starts lay within about 3.5 Å of the chosen O, and were followed wherever they relaxed to. No dispersion correction was added, which would lower a molecule's energy in the film. Its turning and rattling are treated as harmonic vibrations, which is crude in a wide void. A formation energy counts from the free molecule at rest. The edges are from a 2×2×2 mesh through Γ. Electrons that spread over more than a quarter of the atoms are the band's, and give no value. Atoms' charges and spins, lengths and harmonic wavenumbers are r²SCAN's, the last with all but the defect's own atoms held. A free energy adds the ideal gases, those atoms' modes and an O₂'s spin states, less the chosen O's three modes for each O of the film that those atoms include or replace, and no other change in the film's vibrations or edges. To see whether the glass itself had relaxed, each of r²SCAN's forms was undone and relaxed, which can miss a gain. A form one hop away wasn't, and may include one. It's the end of a hop that was recorded, and others may end lower. In, Ga and Zn count as bonded to O, F or N within 2.65, 2.35 and 2.5 Å, and to Cl within 0.35 more. Two anions are bonded within 2.1 Å, or 2.3 with Cl. A metal's count of O leaves out an added O₂. Its bond to O is broken or made if it passes that length by 0.15 Å on both sides. Coordinates are in Å from the middle of the defect's anions, or from the O that has most of a lone hole, as are a form's distances to the chosen site and to other forms. The film's change leaves out any atom that is added or taken out, with its bonds.", "film's_making": "The film is modelled by 7 cubic, periodic and stoichiometric cells of 174 atoms, with no surface and no hydrogen of their own. A learned potential cooled each from a melt, at 10 K/ps from 1,900 to 700 K, at no pressure. 1 more of this film's cells was dropped for beginning to crystallise. r²SCAN relaxed the cells to zero pressure, though a cube keeps a shear stress of about 1 GPa, and aged them: it put a vacancy (neutral, and +2) or a proton at each O, or a hydride beside each metal atom, relaxed, undid that and relaxed again, and kept any form that was over 0.04 eV lower with no O–O or metal–metal bond. A wider search can still find lower ones. A sputtered or ALD film isn't made so, and its structure may differ.", "known_errors": "At 30 sites of ten such defects in three compositions, r²SCAN's search was repeated with up to twice the starts and other random shakes. Of their 55 forms, 51 kept their energy within 0.05 eV. The other four differed by 0.3 to 0.5 eV (20 to 35% of r²SCAN's mean gap), two each way, so a search can miss a lower form. In cells four times as large, relaxed again in r²SCAN at the lower cutoff and with no new search, 55 formation energies moved by 0.13 eV, and 39 levels by 0.12 (root mean squares; both about 9% of that gap). Those of charged added O, of two holes and of two trapped electrons moved by up to 0.5. At the same structures, 16 r²SCAN levels differed in VASP by 0.04 eV, and 47 formation energies by 0.08 (root mean squares; 3 and 6% of that gap).", "lab_check": "No energy or level of this defect in an amorphous film was compared with a measurement, so those and their trends with composition are unchecked.", "cell": {"atoms": "In48 Ga12 Zn12 O102", "side_Å": 13.05, "film's_density_g/cm³": 6.37}, "site": "cell 4, site 170, an O that was chosen beside its cell's widest void", "cell's_gap_eV": {"r²SCAN": 1.27, "HSE06": 2.29, "DD-PBE0": 3.04, "HISS": 3.21, "HSE06, relaxed": 2.35}, "charges": [{"charge": "0", "starting_structures": "27", "it_is": "an N₂ molecule", "bonds": ["N–N at 1.096 Å"], "its_anions": [{"atom": "N", "its_metals_(and_how_many_O_each_has)": "none", "Bader_charge_e": -0.06}, {"atom": "N", "its_metals_(and_how_many_O_each_has)": "none", "Bader_charge_e": -0.04}], "from_the_chosen_site_Å": 2.49, "film's_change": {"furthest_move": "O by 1.27 Å", "move_over_0.5_Å": "5 O, 2 Zn and 1 In", "bonds_broken": "2 In–O, 2 Ga–O and 2 Zn–O", "bonds_made": "4 In–O and 3 Zn–O"}, "atoms_within_3.5_Å_xyz": "N 0.30 0.08 -0.45; N -0.30 -0.08 0.45; O 0.79 2.52 -0.19; O -2.34 1.05 -0.66; In 0.33 -2.75 0.18; O -1.58 -2.25 -0.58; O 2.82 -0.66 0.06; O 1.27 1.37 2.30; In 2.71 1.33 0.73; O 0.43 -2.04 2.31; In -0.17 0.05 3.13; O 1.25 -2.19 -1.88; In -1.25 2.87 -0.74; In 2.51 -0.27 -2.02; In -2.67 -0.73 -1.75; O -2.17 1.04 2.47", "its_own_atoms'_wavenumbers_cm⁻¹": [2360, 260, 249, 218, 195, 147], "formation_energy_eV": {"r²SCAN": 1.38, "HSE06": 1.85, "DD-PBE0": 1.81, "HISS": 1.7, "HSE06, relaxed": 1.85}, "to_add_for_a_free_energy_eV": {"against": "1 bar of N₂"}}], "note_on_the_runs": "A run of rough relaxations has up to four, with the time of all and the steps of the longest.", "run_times": ["rough r²SCAN relaxations of a search, in our DFT code, 8 runs (174 to 176 atoms): 122 to 3,184 s each on 4 vCPUs (AMD EPYC, Intel Xeon).", "relaxations with a learned potential, and not DFT (176 atoms): 4 s on one shared H100.", "r²SCAN relaxation and single point, in our DFT code, 2 runs (174 to 176 atoms): 259 to 323 s each on 8 vCPUs (Intel Xeon).", "single points in HSE06, DD-PBE0, HISS, with the search for lower states, in our DFT code (176 atoms): 45 s on one H100.", "HSE06 relaxation and single point, in our DFT code (176 atoms): 30 s on one H100.", "r²SCAN force constants by finite differences, in our DFT code, 2 runs (174 to 176 atoms): 219 to 434 s each on 8 vCPUs (AMD EPYC).", "the molecule N₂ in each method, with its modes, in our DFT code (2 atoms): 248 s on 8 vCPUs (Intel Xeon).", "rough r²SCAN relaxations of a search, in our DFT code (174 atoms): 46 s on 8 vCPUs (AMD EPYC).", "r²SCAN relaxation and single point, in our DFT code (174 atoms): 15 s on one H200.", "single points in HSE06, DD-PBE0, HISS, with the search for lower states, in our DFT code (174 atoms): 40 s on one H200.", "HSE06 relaxation and single point, in our DFT code (174 atoms): 21 s on one H200.", "single points in r²SCAN, HSE06, DD-PBE0, HISS, with the search for lower states, in our DFT code (174 atoms): 136 s on one H200.", "single points in HSE06, with the search for lower states, in our DFT code (174 atoms): 38 s on one H200."]}